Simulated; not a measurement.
{"material": "Fm-3m Fe₃Al(110) on I-42d MgGeAs₂(110)", "family": "metals on semiconductors and insulators", "design": {"substrate": "MgGeAs2", "film": "Fe3Al", "fit": 1}, "method": "One abrupt interface between two stoichiometric slabs in vacuum, at 0 K, with the film strained to the substrate. Indices are on the axes of each space group's standard setting. Each crystal was relaxed beforehand in r²SCAN+rVV10 in VASP. The learned potential PET-MAD ranked its faces and endings, and with D3 chose the arrangement, and but for magnetic metals and some other magnets set the film's thinning and inner displacements and each slab's far face, which DFT holds as they are. r²SCAN+rVV10 in our DFT code (PAW, 480 eV, dipole correction) relaxed up to 6 Å on each side of the interface, and the same atoms of each slab alone, for up to three pairs of endings. The values are those of the pair with the highest work of separation less the cost of its two cuts, which is the potential's less what the bare slabs gain in DFT. Band edges are those of the unstrained bulk crystals in HSE06, plus any spin–orbit shift from r²SCAN in VASP, lined up by the atoms' potentials in each slab's middle, and followed to the interface along any field there.", "check_against_measurements": {"summary": "The barriers were compared with published measurements on 249 pairs, whatever face was measured and with a pair's two barriers related by its measured gap, and were 0.45 eV off for electrons and 0.53 for holes (root mean square), with the largest misses on wide gaps. Their differences between two substrates under one metal beat predicting none, though for electrons only narrowly without the gaps of over 5 eV, but those between two metals on one substrate didn't: they were 0.44 eV off against 0.38, though 70% of those measured at 0.2 eV or more had the right sign. The works were compared with those of 62 pairs, mostly from liquid drops on ceramics or glass and then raised by 28% (the median by which the solid metals' calculated surface energies exceed their liquids' measured surface tensions), and were 0.76 J/m² too high on average, most of all on nitrides, SiC and diamond, and their differences were worse than predicting none (1.04 against 0.54 J/m²). The dipole is unchecked. Where two metals' barriers were calculated to differ by 0.65 eV or more, the measured difference was typically a third of that, so a ranking of metals is the calculation's, and may not hold in real contacts. The 25 electron barriers that were calculated at 0.6 eV or less, with 1.5 eV or more for holes, were 0.5 eV too low on average. About a fifth of the library was added after this comparison: most of its magnets, ordered alloys and semimetals, every crystal of over 24 atoms, and those with Pr, Nd or a noble gas. Eleven electron barriers with those metals, seven of them Cr's, were then 0.77 eV off, or 0.43 without Cr on BN, which was 2.2 eV too low. Three more were stopped unfinished.", "properties": {"electron barrier": {"bar": "missed, with an error in a change of substrate of 0.63 eV, against a bar of 0.40 and 1.31 for predicting no change", "least_change_taken_as_resolved": "0.65 eV"}, "hole barrier": {"bar": "missed, with an error in a change of substrate of 0.80 eV, against a bar of 0.40 and 1.71 for predicting no change", "least_change_taken_as_resolved": "0.8 eV"}}, "failed": {"a barrier's change between two metals on one substrate": "an error of 0.44 eV, against a bar of 0.40 and 0.38 for predicting no change", "work of separation": "an error in a change of 1.04 J/m², against a bar of 0.45 and 0.54 for predicting no change"}}, "known_limit": "Against measurements of liquid metals on crystals with a gap, this method's works of separation did worse than predicting no change. They are those of ideal, clean faces, and can be many times the measured ones, above all on diamond, SiC and nitrides. Our DFT code often warns that a k-mesh, which is shifted off Γ, lacks the crystal's symmetry. For 107 bulk crystals with that warning, the HSE06 gaps were within 0.1 eV of VASP's. Its effect on the slabs is untested.", "warnings": ["r²SCAN often makes a magnetic metal's moments too large, as it may Fe₃Al's.", "Nothing tests how far the two crystals would react in time, or whether this interface could be grown. Other faces, endings or oxygen contents can give very different values."], "substrate": {"formula": "MgGeAs2", "space_group": "I-42d", "lattice_lengths_A": [5.944, 5.944, 11.071], "face": "(110)", "cells_in_the_ending": 1, "outer_planes_before_relaxing": "MgGeAs₂, MgGeAs₂ at 2.2 Å", "on_the_relaxed_bare_face": "each element's outermost atom lies at a depth of 0.0 Å for As, 0.8 Å for Mg and 0.9 Å for Ge", "hse06_gap_eV": 1.51, "r2scan_rvv10_gap_without_spin_orbit_coupling_eV": 1.25, "spin_orbit_coupling_included": true, "bare_ionisation_energy_eV": 5.35, "bare_electron_affinity_eV": 3.83}, "film": {"formula": "Fe3Al", "space_group": "Fm-3m", "lattice_lengths_A": [5.755, 5.755, 5.755], "face": "(110)", "cells_in_the_ending": 1, "outer_planes_before_relaxing": "Fe₃Al, Fe₃Al at 2.0 Å", "on_the_relaxed_bare_face": "each element's outermost atom lies at a depth of 0.0 Å for Al and 0.0 Å for Fe", "note": "The lattice lengths are the unstrained crystal's, and the bare levels the strained film's.", "bare_work_function_eV": 4.84}, "fit": "2 cells of Fe₃Al(110) on 1 of MgGeAs₂(110), with [1-12] along [1-11], in 46.5 Å² and 92 atoms; the film is strained by +3.3% and −3.8% in the plane and +0.3% along its normal", "values": {"electron_barrier_eV": 0.52, "hole_barrier_eV": 1.0, "work_of_separation_J_per_m2": 2.19, "shortest_distance_across_A": 2.34, "interface_dipole_eV": 0.49}, "standard_errors": {}, "definitions": {"electron_barrier_eV": "The substrate's conduction edge less the Fermi level.", "hole_barrier_eV": "The Fermi level less the substrate's valence edge.", "work_of_separation_J_per_m2": "The energy to part the interface into two relaxed slabs, with the film still strained.", "shortest_distance_across_A": "The shortest distance between an atom of the substrate and one of the film.", "interface_dipole_eV": "How far joining raises the film's levels against the substrate's, from where a common vacuum level puts them."}, "search": ["the learned potential PET-MAD, with D3's dispersion, relaxed 32 placings, and has a work of separation of 2.60 J/m² for this one", "MgGeAs₂ ends, before relaxing and in one cell of its face, in MgGeAs₂, MgGeAs₂ at 2.2 Å", "Fe₃Al ends, before relaxing and in one cell of its face, in Fe₃Al, Fe₃Al at 2.0 Å", "the potential has no spin, and was given Cr in place of Fe", "in the search, magnetic Fe₃Al kept its bulk's structure throughout"], "other_endings": [], "bonding": "shortest distance across 2.34 Å (Fe–As, the film's atom first); contacts within 1.17 times their covalent radii and 0.7 Å of both atoms' shortest: Fe–As 12.9 per nm² at 2.34–2.60 Å, Fe–Ge 4.3 per nm² at 2.45–2.72 Å, Al–Ge 2.1 per nm² at 2.62 Å, Fe–Mg 4.3 per nm² at 2.77–2.82 Å, Al–Mg 2.1 per nm² at 2.80 Å", "magnetism": ["bulk Fe₃Al is ferromagnetic, with 2.6 µB on Fe and 7.3 µB for each formula unit, which came lowest from 10 collinear starts in VASP's r²SCAN before it was relaxed, by 131 meV for each magnetic atom; longer and non-collinear orders weren't tried, and the real crystal's may differ", "in our DFT code's spheres, which differ from VASP's, its magnetic atoms nearest the interface have 2.4 to 2.8 µB on Fe, against 2.7 to 2.9 µB on Fe at the bare face; inside the slab they have 2.6 µB on Fe", "with spins started as in the bulk, the joined cell has 89.7 µB, and its parts 90.7"], "moments_of_the_structures_atoms_bohr_magnetons": [0.0, 0.0, 0.0, 0.0, 0.0, 0.0, 0.0, 0.0, 0.0, 0.0, 0.0, 0.0, 0.0, 0.0, 0.0, 0.0, 0.0, 0.0, 0.0, 0.0, 0.0, 0.0, 0.0, 0.0, 0.0, -0.0, 0.0, 0.0, 0.0, 0.0, 0.0, 0.0, 0.0, 0.0, 0.0, 0.01, 0.01, 0.0, 0.02, 0.02, -0.0, -0.01, 0.01, -0.01, 2.81, 2.83, 2.83, -0.14, 2.63, 2.55, 2.55, -0.11, 2.63, 2.59, 2.59, -0.11, 2.64, 2.62, 2.59, -0.11, 2.62, 2.57, 2.54, -0.12, 2.78, 2.42, 2.67, -0.12, 2.82, 2.83, 2.83, -0.14, 2.63, 2.54, 2.55, -0.11, 2.65, 2.59, 2.6, -0.11, 2.64, 2.64, 2.65, -0.11, 2.66, 2.59, 2.56, -0.12, 2.7, 2.66, 2.45, -0.1], "structure": {"cell_A": [[6.95, 0.0, 0.0], [-1.867, 6.695, 0.0], [0.0, 0.0, 48.0]], "symbols": "As Mg Ge As As Mg Ge As As Mg Ge As As Mg Ge As As Mg Ge As As Mg Ge As As Mg Ge As As Mg Ge As As Mg Ge As As Mg Ge As As Mg Ge As Fe Fe Fe Al Fe Fe Fe Al Fe Fe Fe Al Fe Fe Fe Al Fe Fe Fe Al Fe Fe Fe Al Fe Fe Fe Al Fe Fe Fe Al Fe Fe Fe Al Fe Fe Fe Al Fe Fe Fe Al Fe Fe Fe Al", "substrate_atoms": 44, "positions_from_the_learned_potential_A": [[2.47, 0.64, 7.1], [2.82, 3.09, 7.88], [-1.38, 6.54, 7.97], [5.22, 4.19, 7.47], [5.89, 0.88, 9.48], [3.42, 0.01, 9.5], [-0.91, 3.31, 9.6], [1.39, 4.11, 9.76], [4.88, 4.09, 11.62], [5.07, 6.69, 11.73], [2.56, 3.35, 11.74], [2.45, 0.91, 11.8], [1.5, 4.27, 13.73], [-0.93, 3.35, 13.83], [1.61, 6.7, 13.83], [5.79, 0.75, 13.93], [2.31, 0.75, 15.83], [2.54, 3.35, 15.93], [-1.87, 6.7, 15.93], [4.98, 4.27, 16.04], [5.91, 0.92, 17.93], [1.61, 6.7, 18.03], [-0.93, 3.35, 18.03], [1.38, 4.1, 18.14], [4.85, 4.1, 20.03], [-1.87, 6.7, 20.13], [2.54, 3.35, 20.13], [2.44, 0.92, 20.24], [1.5, 4.27, 22.13], [-0.93, 3.35, 22.24], [1.61, 6.7, 22.24], [5.79, 0.75, 22.34], [2.31, 0.74, 24.24], [2.57, 3.33, 24.32], [0.0, 0.0, 24.31], [5.0, 4.28, 24.51], [5.88, 0.98, 26.27], [1.62, 6.67, 26.41], [-0.88, 3.4, 26.52], [1.46, 4.08, 26.57], [4.98, 4.08, 28.73], [6.92, 0.0, 28.34], [2.36, 3.16, 28.61], [2.53, 0.61, 28.74], [3.04, 6.22, 40.9], [0.33, 0.36, 40.9], [5.07, 2.03, 40.9], [2.7, 1.19, 40.9], [3.97, 2.87, 38.86], [3.8, 0.36, 38.86], [4.14, 5.38, 38.86], [6.18, 1.19, 38.86], [3.04, 6.22, 36.82], [0.33, 0.36, 36.82], [5.07, 2.03, 36.82], [2.7, 1.19, 36.82], [3.97, 2.87, 34.78], [3.8, 0.36, 34.78], [4.14, 5.38, 34.78], [6.18, 1.19, 34.78], [3.04, 6.22, 32.74], [0.33, 0.36, 32.74], [5.07, 2.03, 32.74], [2.7, 1.19, 32.74], [3.97, 2.87, 30.7], [3.8, 0.36, 30.7], [4.14, 5.38, 30.7], [6.18, 1.19, 30.7], [0.5, 2.87, 40.9], [2.87, 3.7, 40.9], [0.67, 5.38, 40.9], [5.24, 4.54, 40.9], [-0.44, 6.22, 38.86], [-0.6, 3.7, 38.86], [1.6, 2.03, 38.86], [1.77, 4.54, 38.86], [0.5, 2.87, 36.82], [2.87, 3.7, 36.82], [0.67, 5.38, 36.82], [5.24, 4.54, 36.82], [-0.44, 6.22, 34.78], [-0.6, 3.7, 34.78], [1.6, 2.03, 34.78], [1.77, 4.54, 34.78], [0.5, 2.87, 32.74], [2.87, 3.7, 32.74], [0.67, 5.38, 32.74], [5.24, 4.54, 32.74], [-0.44, 6.22, 30.7], [-0.6, 3.7, 30.7], [1.6, 2.03, 30.7], [1.77, 4.54, 30.7]], "relaxed_positions_A": [[2.47, 0.64, 7.1], [2.82, 3.09, 7.88], [-1.38, 6.54, 7.97], [5.22, 4.19, 7.47], [5.89, 0.88, 9.48], [3.42, 0.01, 9.5], [-0.91, 3.31, 9.6], [1.39, 4.11, 9.76], [4.88, 4.09, 11.62], [5.07, 6.69, 11.73], [2.56, 3.35, 11.74], [2.45, 0.91, 11.8], [1.5, 4.27, 13.73], [-0.93, 3.35, 13.83], [1.61, 6.7, 13.83], [5.79, 0.75, 13.93], [2.31, 0.75, 15.83], [2.54, 3.35, 15.93], [-1.87, 6.7, 15.93], [4.98, 4.27, 16.04], [5.91, 0.92, 17.93], [1.61, 6.7, 18.03], [-0.93, 3.35, 18.03], [1.38, 4.1, 18.14], [4.85, 4.1, 20.03], [-1.87, 6.7, 20.13], [2.54, 3.35, 20.13], [2.44, 0.92, 20.24], [1.5, 4.27, 22.13], [-0.93, 3.35, 22.24], [1.61, 6.7, 22.24], [5.79, 0.75, 22.34], [2.31, 0.74, 24.24], [2.57, 3.33, 24.31], [0.0, -0.0, 24.33], [5.0, 4.27, 24.48], [5.9, 0.95, 26.3], [1.62, 6.67, 26.43], [-0.88, 3.38, 26.49], [1.44, 4.08, 26.52], [4.82, 4.01, 28.61], [7.0, -0.03, 28.39], [2.39, 3.17, 28.56], [2.61, 0.62, 28.79], [3.04, 6.22, 41.0], [0.33, 0.36, 41.0], [5.07, 2.03, 41.0], [2.7, 1.2, 41.0], [3.97, 2.87, 38.96], [3.8, 0.36, 38.96], [4.14, 5.38, 38.96], [6.17, 1.2, 38.96], [3.04, 6.22, 36.92], [0.33, 0.36, 36.92], [5.07, 2.03, 36.92], [2.7, 1.2, 36.92], [3.97, 2.88, 34.84], [3.79, 0.37, 34.82], [4.16, 5.37, 34.83], [6.17, 1.19, 34.84], [3.06, 6.21, 32.79], [0.34, 0.35, 32.79], [5.04, 2.04, 32.79], [2.69, 1.2, 32.68], [3.97, 2.79, 30.75], [3.93, 0.26, 30.69], [4.12, 5.41, 30.64], [6.18, 1.21, 30.77], [0.49, 2.87, 41.0], [2.87, 3.71, 41.0], [0.66, 5.38, 41.0], [5.24, 4.54, 41.0], [-0.44, 6.22, 38.96], [-0.61, 3.71, 38.96], [1.6, 2.03, 38.96], [1.77, 4.54, 38.96], [0.49, 2.87, 36.92], [2.87, 3.71, 36.92], [0.66, 5.38, 36.92], [5.24, 4.54, 36.92], [-0.43, 6.21, 34.84], [-0.6, 3.7, 34.81], [1.6, 2.04, 34.8], [1.78, 4.55, 34.83], [0.49, 2.86, 32.7], [2.88, 3.7, 32.74], [0.68, 5.38, 32.77], [5.26, 4.53, 32.7], [-0.43, 6.23, 30.8], [-0.63, 3.67, 30.52], [1.53, 2.06, 30.57], [1.73, 4.54, 30.7]], "largest_force_eV_per_A": 0.033}, "run_times": ["structure search with the learned potential PET-MAD and D3 (92 atoms): 154 s on 16 vCPUs (Intel Xeon).", "r²SCAN+rVV10 potentials and edges of a bulk crystal in our DFT code (8 atoms): 6 s on 16 vCPUs (AMD EPYC).", "HSE06 band edges of a bulk crystal in our DFT code (8 atoms): 21 s on 16 vCPUs (AMD EPYC).", "r²SCAN+rVV10 relaxation of a slab in our DFT code, 3 runs (44 to 92 atoms): 62 to 3,494 s each on 16 vCPUs (AMD EPYC).", "r²SCAN+rVV10 single point of a slab in our DFT code (92 atoms): 419 s on 60 vCPUs (AMD EPYC).", "r²SCAN+rVV10 single point of a slab in our DFT code, 2 runs (44 to 48 atoms): 53 to 300 s each on 16 vCPUs (AMD EPYC, Intel Xeon)."]}